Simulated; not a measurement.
{"formula": "Ce2SbON", "space_group": "I-4m2", "property": "effective masses", "method": {"name": "r²SCAN without spin–orbit coupling or phonons, as the bare bands' conductivity masses, averaged over each edge's carriers at 300 K", "program": "The DFT code and BoltzTraP2 26.3.1"}, "notes": ["A carrier's mass is the harmonic mean over directions.", "The distance to the next band is the least at one k-point, among the states within 0.1 eV of the edge.", "Coordinates of k are in the reciprocal axes of the conventional cell.", "The remaining notes are on the crystal's structure and ground state.", "The ground state's two gaps alone don't show whether spin–orbit coupling has inverted the bands.", "With spin–orbit coupling a gap in r²SCAN is usually too narrow, unless the bands are inverted, so it needn't be nearer the real one than the gap without."], "caution": "Some of these results are doubtful; see the notes after them.", "structure": {"cell": {"a": 3.972, "c": 12.738}, "sites": [["Ce", "4e", 0, 0, 0.3406], ["Sb", "2a", 0, 0, 0], ["O", "2c", 0, 0.5, 0.25], ["N", "2d", 0, 0.5, 0.75]], "relaxed_in": "r²SCAN", "starting_structure": "a guess, made by putting other elements into another crystal's structure, and relaxing or resizing it with learned potentials"}, "values": {"electron_mass_mₑ": 28, "electron_masses_by_direction_mₑ": {"in the ab plane": 33, "along c": 22}, "electron_density_of_states_mass_mₑ": 26, "effective_density_of_conduction_states_at_300_K_per_cm3": 3.4e+21, "conduction_bottom_at": "Γ", "distance_to_the_next_conduction_band_eV": 0.0, "hole_mass_mₑ": 0.88, "hole_masses_by_direction_mₑ": {"in the ab plane": 0.65, "along c": 3.1}, "hole_density_of_states_mass_mₑ": 2.5, "effective_density_of_valence_states_at_300_K_per_cm3": 9.6e+19, "valence_top_at": "Γ", "distance_to_the_next_valence_band_eV": 0.0}, "ground_state": {"method": "r²SCAN", "program": "dft", "energy_above_hull_meV_per_atom": 6, "magnetic_order": "none"}, "notes_on_the_results": {"notes": ["Spin–orbit coupling, which is left out, takes much of HSE06's gap, so the real masses may be far from these, and even several times lighter.", "Two bands meet at the valence top, to within 5 meV.", "Spin–orbit coupling may invert these bands, which would make these masses false.", "With spin–orbit coupling the conduction bottom is at a point near k = (0.22, 0.22, 0), so the electrons' masses may differ from these.", "The conduction band may be cerium's 4f, which r²SCAN misplaces.", "The remaining notes are on the crystal's structure and ground state.", "The crystal lies 6 meV per atom above another structure of this formula, one from our own calculations in space group Cmme.", "In r²SCAN, a gap as narrow as this crystal's is often half the real one, or less."], "on_the_method": {"known_error": "We have no test on bands as narrow as its electrons', whose masses depend strongly on the functional, and whose real carriers often hop as small polarons."}}, "run_times": {"this_property": ["r²SCAN single point with band energies, 7 runs (5 atoms, 243 k-points): from 8 s (bands at 1 k-point) to 23 s (bands at 320 k-points) on 4 vCPUs (AMD EPYC), summing to 1.8 min.", "BoltzTraP2, band interpolation and Boltzmann transport (5 atoms, 13 bands, 702 irreducible k-points): 40 s on 4 vCPUs (Intel Xeon).", "Together these used 9.9 vCPU-minutes."]}}